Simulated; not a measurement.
{"formula": "NaLaSiS4", "space_group": "P2_1", "property": "effective masses", "method": {"name": "r²SCAN without spin–orbit coupling or phonons, as the bare bands' conductivity masses, averaged over each edge's carriers at 300 K", "program": "The DFT code and BoltzTraP2 26.3.1", "known_error": "In our tests against HSE06 with spin–orbit coupling, r²SCAN's mean masses were 8% off for the electrons of 12 semiconductors and 13% off for the holes of nine, which were mostly too light."}, "notes": ["A carrier's mass is the harmonic mean over directions.", "The distance to the next band is the least at one k-point, among the states within 0.1 eV of the edge.", "Coordinates of k are in the reciprocal axes of the conventional cell.", "The remaining notes are on the crystal's structure and ground state.", "The gap in r²SCAN is typically 20 to 30% too narrow, by our tests."], "values": {"electron_mass_mₑ": 2.2, "electron_masses_by_direction_mₑ": {"along b": 1.5, "at 15° from [10−1]": 2.1, "at 3° from [101]": 4.2}, "electron_density_of_states_mass_mₑ": 2.6, "effective_density_of_conduction_states_at_300_K_per_cm3": 1.1e+20, "conduction_bottom_at": "zone-boundary point k = (0.5, 0, 0)", "distance_to_the_next_conduction_band_eV": 0.27, "hole_mass_mₑ": 1.4, "hole_masses_by_direction_mₑ": {"along b": 0.52, "at 4° from [10−1]": 4.0, "at 8° from [101]": 22}, "hole_density_of_states_mass_mₑ": 4.2, "effective_density_of_valence_states_at_300_K_per_cm3": 2.2e+20, "valence_top_at": "near k = (0.37, 0, 0.34)", "distance_to_the_next_valence_band_eV": 0.04}, "structure": {"cell": {"a": 6.557, "b": 6.665, "c": 8.042, "beta": 105.15}, "sites": [["Na", "2a", 0.2461, 0, 0.4451], ["La", "2a", 0.273, 0.9697, 0.9473], ["Si", "2a", 0.2729, 0.4414, 0.2002], ["S", "2a", 0.0672, 0.4202, 0.3593], ["S", "2a", 0.1095, 0.4118, 0.9337], ["S", "2a", 0.4616, 0.7054, 0.2402], ["S", "2a", 0.4958, 0.7097, 0.7487]], "relaxed_in": "r²SCAN", "starting_structure": "a guess, made by putting other elements into another crystal's structure, and relaxing or resizing it with learned potentials"}, "ground_state": {"method": "r²SCAN", "program": "dft", "energy_above_hull_meV_per_atom": 0, "magnetic_order": "none"}, "run_times": {"this_property": ["r²SCAN single point with band energies, 6 runs (14 atoms, 30 k-points): from 10 s (bands at 53 k-points) to 45 s (bands at 320 k-points) on 16 vCPUs, summing to 2.8 min.", "r²SCAN single point with band energies (14 atoms, 30 k-points, bands at 1 k-point): 17 s on 4 vCPUs (Intel Xeon).", "BoltzTraP2, band interpolation and Boltzmann transport (14 atoms, 9 bands, 799 irreducible k-points): 34 s on 4 vCPUs (AMD EPYC).", "Together these used 48 vCPU-minutes."]}}